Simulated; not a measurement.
{"material": "P6₃/mmc Ti(10-10) on Pbam PbZrO₃(011)", "family": "metals on semiconductors and insulators", "design": {"substrate": "PbZrO3", "film": "Ti", "fit": 1}, "method": "One abrupt interface between two stoichiometric slabs in vacuum, at 0 K, with the film strained to the substrate. Indices are on the axes of each space group's standard setting. Each crystal was relaxed beforehand in r²SCAN+rVV10 in VASP. The learned potential PET-MAD ranked its faces and endings, and with D3 chose the arrangement, and but for magnetic metals and some other magnets set the film's thinning and inner displacements and each slab's far face, which DFT holds as they are. r²SCAN+rVV10 in our DFT code (PAW, 480 eV, dipole correction) relaxed up to 6 Å on each side of the interface, and the same atoms of each slab alone, for up to three pairs of endings. The values are those of the pair with the highest work of separation less the cost of its two cuts, which is the potential's less what the bare slabs gain in DFT. Band edges are those of the unstrained bulk crystals in HSE06, plus any spin–orbit shift from r²SCAN in VASP, lined up by the atoms' potentials in each slab's middle, and followed to the interface along any field there.", "check_against_measurements": {"summary": "The barriers were compared with published measurements on 249 pairs, whatever face was measured and with a pair's two barriers related by its measured gap, and were 0.45 eV off for electrons and 0.53 for holes (root mean square), with the largest misses on wide gaps. Their differences between two substrates under one metal beat predicting none, though for electrons only narrowly without the gaps of over 5 eV, but those between two metals on one substrate didn't: they were 0.44 eV off against 0.38, though 70% of those measured at 0.2 eV or more had the right sign. The works were compared with those of 62 pairs, mostly from liquid drops on ceramics or glass and then raised by 28% (the median by which the solid metals' calculated surface energies exceed their liquids' measured surface tensions), and were 0.76 J/m² too high on average, most of all on nitrides, SiC and diamond, and their differences were worse than predicting none (1.04 against 0.54 J/m²). The dipole is unchecked. Where two metals' barriers were calculated to differ by 0.65 eV or more, the measured difference was typically a third of that, so a ranking of metals is the calculation's, and may not hold in real contacts. The 25 electron barriers that were calculated at 0.6 eV or less, with 1.5 eV or more for holes, were 0.5 eV too low on average. About a fifth of the library was added after this comparison: most of its magnets, ordered alloys and semimetals, every crystal of over 24 atoms, and those with Pr, Nd or a noble gas. Eleven electron barriers with those metals, seven of them Cr's, were then 0.77 eV off, or 0.43 without Cr on BN, which was 2.2 eV too low. Three more were stopped unfinished.", "properties": {"electron barrier": {"bar": "missed, with an error in a change of substrate of 0.63 eV, against a bar of 0.40 and 1.31 for predicting no change", "least_change_taken_as_resolved": "0.65 eV"}, "hole barrier": {"bar": "missed, with an error in a change of substrate of 0.80 eV, against a bar of 0.40 and 1.71 for predicting no change", "least_change_taken_as_resolved": "0.8 eV"}}, "failed": {"a barrier's change between two metals on one substrate": "an error of 0.44 eV, against a bar of 0.40 and 0.38 for predicting no change", "work of separation": "an error in a change of 1.04 J/m², against a bar of 0.45 and 0.54 for predicting no change"}}, "known_limit": "Against measurements of liquid metals on crystals with a gap, this method's works of separation did worse than predicting no change. They are those of ideal, clean faces, and can be many times the measured ones, above all on diamond, SiC and nitrides.", "warnings": ["Only those faces of PbZrO₃ that have small cells were tried, so it may have one of lower energy.", "Nothing tests how far the two crystals would react in time, or whether this interface could be grown. Other faces, endings or oxygen contents can give very different values."], "caution": "Some of these results are doubtful; see the notes after them.", "substrate": {"formula": "PbZrO3", "space_group": "Pbam", "lattice_lengths_A": [5.88, 11.804, 8.193], "face": "(011)", "cells_in_the_ending": 1, "outer_planes_before_relaxing": "O, O at 0.4 Å, Pb₂Zr₂O at 1.1 Å, O at 1.4 Å (the cut goes through a plane of O₂, and leaves it partly filled, with O)", "on_the_relaxed_bare_face": "each element's outermost atom lies at a depth of 0.0 Å for O, 0.8 Å for Pb and 1.5 Å for Zr", "hse06_gap_eV": 3.53, "r2scan_rvv10_gap_without_spin_orbit_coupling_eV": 3.12, "spin_orbit_coupling_included": true, "bare_ionisation_energy_eV": 6.68, "bare_electron_affinity_eV": 3.15}, "film": {"formula": "Ti", "space_group": "P6_3/mmc", "lattice_lengths_A": [2.93, 2.93, 4.638], "face": "(10-10)", "cells_in_the_ending": 1, "outer_planes_before_relaxing": "Ti, Ti at 0.8 Å, Ti at 2.5 Å", "note": "The lattice lengths are the unstrained crystal's, and the bare levels the strained film's.", "bare_work_function_eV": 4.05}, "fit": "6 cells of Ti(10-10) on 1 of PbZrO₃(011), with [1-210] along [100], in 84.5 Å² and 180 atoms; the film is strained by +3.3% and +0.4% in the plane and −1.3% along its normal", "values": {"electron_barrier_eV": 0.75, "hole_barrier_eV": 2.79, "work_of_separation_J_per_m2": 3.41, "shortest_distance_across_A": 1.8, "interface_dipole_eV": 0.15}, "standard_errors": {}, "definitions": {"electron_barrier_eV": "The substrate's conduction edge less the Fermi level.", "hole_barrier_eV": "The Fermi level less the substrate's valence edge.", "work_of_separation_J_per_m2": "The energy to part the interface into two relaxed slabs, with the film still strained.", "shortest_distance_across_A": "The shortest distance between an atom of the substrate and one of the film.", "interface_dipole_eV": "How far joining raises the film's levels against the substrate's, from where a common vacuum level puts them."}, "search": ["the learned potential PET-MAD, with D3's dispersion, relaxed 32 placings, and has a work of separation of 3.58 J/m² for this one", "PbZrO₃ ends, before relaxing and in one cell of its face, in O, O at 0.4 Å, Pb₂Zr₂O at 1.1 Å, O at 1.4 Å (the cut goes through a plane of O₂, and leaves it partly filled, with O)", "Ti ends, before relaxing and in one cell of its face, in Ti, Ti at 0.8 Å, Ti at 2.5 Å"], "other_endings": [], "bonding": "shortest distance across 1.80 Å (Ti–O, the film's atom first); contacts within 1.17 times their covalent radii and 0.7 Å of both atoms' shortest: Ti–O 17.8 per nm² at 1.80–2.34 Å, Ti–Pb 3.6 per nm² at 2.70–3.05 Å", "structure": {"cell_A": [[5.88, 0.0, 0.0], [0.0, 14.369, 0.0], [0.0, 0.0, 46.08]], "symbols": "O O O Pb Zr Zr Pb O O O O O O Pb Zr Zr Pb O O O O O O Pb Zr Zr Pb O O O O O O Pb Zr Zr Pb O O O O O O Pb Zr Zr Pb O O O O O O Pb Zr Zr Pb O O O O O O Pb Zr Zr Pb O O O O O O Pb Zr Zr Pb O O O O O O Pb Zr Zr Pb O O O O O O Pb Zr Zr Pb O O O O O O Pb Zr Zr Pb O O O O O O Pb Zr Zr Pb O O O Ti Ti Ti Ti Ti Ti Ti Ti Ti Ti Ti Ti Ti Ti Ti Ti Ti Ti Ti Ti Ti Ti Ti Ti Ti Ti Ti Ti Ti Ti Ti Ti Ti Ti Ti Ti Ti Ti Ti Ti Ti Ti Ti Ti Ti Ti Ti Ti Ti Ti Ti Ti Ti Ti Ti Ti Ti Ti Ti Ti", "substrate_atoms": 120, "positions_from_the_learned_potential_A": [[1.96, 10.78, 6.74], [0.89, 3.33, 7.05], [4.57, 1.22, 8.16], [2.0, 8.69, 7.48], [1.45, 4.72, 8.31], [1.52, 11.81, 8.31], [0.79, 1.23, 7.49], [4.01, 8.55, 8.39], [3.12, 5.75, 8.36], [0.09, 5.98, 8.89], [2.85, 13.03, 9.06], [5.7, 12.73, 8.74], [1.38, 10.15, 9.44], [4.3, 3.12, 9.67], [4.31, 6.91, 9.58], [4.43, 14.15, 9.6], [4.56, 10.31, 9.85], [1.88, 3.51, 9.85], [0.41, 0.81, 10.25], [3.37, 1.28, 10.69], [2.67, 7.77, 10.79], [5.53, 8.26, 10.81], [4.08, 5.46, 11.21], [1.14, 13.05, 11.47], [1.47, 9.3, 11.4], [1.48, 2.12, 11.37], [1.73, 5.79, 11.52], [4.64, 13.19, 11.56], [0.06, 10.75, 12.0], [3.02, 10.55, 12.02], [5.81, 3.18, 12.24], [2.87, 3.15, 12.64], [1.62, 0.63, 12.85], [4.65, 8.09, 13.04], [4.36, 11.72, 13.06], [4.46, 4.53, 13.06], [4.13, 0.97, 13.08], [1.18, 8.43, 13.27], [2.76, 5.79, 13.61], [5.7, 6.01, 13.77], [0.18, 12.67, 14.04], [3.12, 12.9, 14.2], [4.7, 10.26, 14.54], [1.75, 3.35, 14.73], [1.42, 14.15, 14.75], [1.52, 6.97, 14.75], [1.23, 10.59, 14.77], [4.26, 3.68, 14.96], [2.94, 1.21, 15.27], [0.0, 1.1, 15.44], [2.94, 8.07, 15.74], [0.0, 7.95, 15.91], [1.32, 5.48, 16.21], [4.17, 12.94, 16.4], [4.46, 2.2, 16.42], [4.36, 9.38, 16.43], [4.69, 5.82, 16.44], [1.76, 13.28, 16.64], [0.18, 10.64, 16.98], [3.12, 10.86, 17.13], [2.76, 3.15, 17.41], [5.7, 3.38, 17.56], [4.12, 0.73, 17.9], [1.19, 8.2, 18.1], [1.52, 4.63, 18.11], [1.42, 11.82, 18.12], [1.71, 1.07, 18.14], [4.56, 8.53, 18.33], [0.0, 6.06, 18.63], [2.94, 5.94, 18.8], [0.0, 12.92, 19.1], [2.94, 12.8, 19.27], [1.62, 10.33, 19.58], [4.65, 3.42, 19.77], [4.36, 7.05, 19.79], [4.46, 14.23, 19.79], [4.13, 10.66, 19.81], [1.18, 3.76, 20.0], [2.76, 1.12, 20.34], [5.7, 1.34, 20.5], [0.18, 8.0, 20.77], [3.12, 8.23, 20.93], [4.7, 5.58, 21.27], [1.75, 13.05, 21.46], [1.42, 9.48, 21.48], [1.52, 2.3, 21.48], [1.23, 5.92, 21.5], [4.14, 13.37, 21.69], [2.99, 10.82, 22.07], [5.83, 10.76, 22.02], [3.01, 3.44, 22.4], [0.13, 3.4, 22.72], [1.6, 0.82, 22.94], [4.19, 8.31, 23.06], [4.49, 11.8, 23.2], [4.41, 4.67, 23.22], [4.53, 0.9, 23.04], [1.72, 8.52, 23.39], [0.08, 6.14, 23.76], [3.09, 6.14, 24.0], [2.89, 12.79, 24.26], [5.8, 13.28, 23.8], [4.89, 10.45, 24.7], [1.52, 3.32, 24.7], [1.5, 14.17, 24.71], [1.49, 7.1, 24.73], [2.52, 11.24, 26.36], [4.33, 3.69, 25.05], [0.26, 1.49, 25.37], [3.01, 1.15, 25.23], [1.02, 8.3, 26.35], [4.21, 8.31, 26.56], [2.56, 6.47, 27.93], [4.94, 13.36, 26.81], [4.43, 2.1, 26.22], [5.43, 9.91, 26.52], [0.07, 5.0, 27.15], [1.19, 14.2, 28.35], [1.04, 10.0, 28.35], [2.88, 2.03, 27.88], [2.62, 5.22, 39.34], [1.15, 7.62, 38.58], [1.15, 5.23, 37.0], [5.56, 7.62, 36.23], [2.62, 5.22, 34.52], [1.16, 7.61, 33.71], [1.14, 5.29, 32.09], [5.55, 7.64, 31.06], [2.53, 5.26, 29.42], [1.21, 7.82, 28.22], [2.62, 0.44, 39.34], [1.15, 2.83, 38.58], [1.15, 0.44, 37.0], [5.56, 2.83, 36.23], [2.62, 0.43, 34.52], [1.16, 2.82, 33.71], [1.19, 0.41, 31.99], [5.67, 2.81, 31.31], [2.86, 0.27, 29.15], [1.25, 2.82, 28.69], [2.62, 10.01, 39.34], [1.15, 12.41, 38.58], [1.15, 10.01, 37.0], [5.56, 12.41, 36.23], [2.62, 10.01, 34.52], [1.16, 12.4, 33.71], [1.14, 9.96, 32.06], [5.57, 12.39, 31.25], [2.62, 9.86, 29.57], [1.12, 12.26, 28.75], [5.56, 5.22, 39.34], [4.09, 7.62, 38.58], [4.09, 5.23, 37.0], [2.62, 7.62, 36.23], [5.56, 5.22, 34.52], [4.1, 7.61, 33.71], [4.09, 5.25, 32.01], [2.62, 7.64, 31.14], [5.58, 5.22, 29.82], [4.06, 7.64, 28.23], [5.56, 0.44, 39.34], [4.09, 2.83, 38.58], [4.09, 0.44, 37.0], [2.62, 2.83, 36.23], [5.56, 0.43, 34.52], [4.1, 2.82, 33.71], [4.11, 0.47, 31.91], [2.57, 2.88, 31.23], [5.71, 0.39, 29.58], [4.15, 2.88, 29.11], [5.56, 10.01, 39.34], [4.09, 12.41, 38.58], [4.09, 10.01, 37.0], [2.62, 12.41, 36.23], [5.56, 10.01, 34.52], [4.1, 12.4, 33.71], [4.06, 10.02, 32.07], [2.55, 12.37, 31.19], [5.52, 9.91, 29.71], [4.04, 12.04, 28.99]], "relaxed_positions_A": [[1.96, 10.78, 6.74], [0.89, 3.33, 7.05], [4.57, 1.22, 8.16], [2.0, 8.69, 7.48], [1.45, 4.72, 8.31], [1.52, 11.81, 8.31], [0.79, 1.23, 7.49], [4.01, 8.55, 8.39], [3.12, 5.75, 8.36], [0.09, 5.98, 8.89], [2.85, 13.03, 9.06], [5.7, 12.73, 8.74], [1.38, 10.15, 9.44], [4.3, 3.12, 9.67], [4.31, 6.91, 9.58], [4.43, 14.15, 9.6], [4.56, 10.31, 9.85], [1.88, 3.51, 9.85], [0.41, 0.81, 10.25], [3.37, 1.28, 10.69], [2.67, 7.77, 10.79], [5.53, 8.26, 10.81], [4.08, 5.46, 11.21], [1.14, 13.05, 11.47], [1.47, 9.3, 11.4], [1.48, 2.12, 11.37], [1.73, 5.79, 11.52], [4.64, 13.19, 11.56], [0.06, 10.75, 12.0], [3.02, 10.55, 12.02], [5.81, 3.18, 12.24], [2.87, 3.15, 12.64], [1.62, 0.63, 12.85], [4.65, 8.09, 13.04], [4.36, 11.72, 13.06], [4.46, 4.53, 13.06], [4.13, 0.97, 13.08], [1.18, 8.43, 13.27], [2.76, 5.79, 13.61], [5.7, 6.01, 13.77], [0.18, 12.67, 14.04], [3.12, 12.9, 14.2], [4.7, 10.26, 14.54], [1.75, 3.35, 14.73], [1.42, 14.15, 14.75], [1.52, 6.97, 14.75], [1.23, 10.59, 14.77], [4.26, 3.68, 14.96], [2.94, 1.21, 15.27], [0.0, 1.1, 15.44], [2.94, 8.07, 15.74], [0.0, 7.95, 15.91], [1.32, 5.48, 16.21], [4.17, 12.94, 16.4], [4.46, 2.2, 16.42], [4.36, 9.38, 16.43], [4.69, 5.82, 16.44], [1.76, 13.28, 16.64], [0.18, 10.64, 16.98], [3.12, 10.86, 17.13], [2.76, 3.15, 17.41], [5.7, 3.38, 17.56], [4.12, 0.73, 17.9], [1.19, 8.2, 18.1], [1.52, 4.63, 18.11], [1.42, 11.82, 18.12], [1.71, 1.07, 18.14], [4.56, 8.53, 18.33], [0.0, 6.06, 18.63], [2.94, 5.94, 18.8], [0.0, 12.92, 19.1], [2.94, 12.8, 19.27], [1.62, 10.33, 19.58], [4.65, 3.42, 19.77], [4.36, 7.05, 19.79], [4.46, 14.23, 19.79], [4.13, 10.66, 19.81], [1.18, 3.76, 20.0], [2.76, 1.12, 20.34], [5.7, 1.34, 20.5], [0.18, 8.0, 20.77], [3.12, 8.23, 20.93], [4.7, 5.58, 21.27], [1.75, 13.05, 21.46], [1.42, 9.48, 21.48], [1.52, 2.3, 21.48], [1.23, 5.92, 21.5], [4.14, 13.38, 21.67], [2.99, 10.83, 22.06], [5.81, 10.76, 21.96], [3.04, 3.43, 22.35], [0.14, 3.42, 22.7], [1.67, 0.81, 22.92], [4.19, 8.31, 23.06], [4.5, 11.81, 23.19], [4.42, 4.66, 23.22], [4.49, 0.92, 23.05], [1.71, 8.52, 23.38], [0.06, 6.16, 23.74], [3.07, 6.14, 23.99], [2.91, 12.78, 24.26], [5.81, 13.28, 23.77], [5.0, 10.43, 24.64], [1.54, 3.36, 24.74], [1.51, 14.18, 24.7], [1.47, 7.1, 24.72], [2.53, 11.19, 26.39], [4.34, 3.67, 25.05], [0.29, 1.51, 25.34], [3.05, 1.12, 25.23], [1.02, 8.31, 26.36], [4.25, 8.28, 26.61], [2.52, 6.48, 28.07], [5.0, 13.34, 26.77], [4.46, 2.07, 26.22], [5.41, 9.93, 26.49], [0.08, 5.03, 27.13], [1.23, 14.24, 28.36], [1.01, 9.96, 28.37], [2.89, 2.11, 27.85], [2.64, 5.22, 39.38], [1.17, 7.61, 38.63], [1.17, 5.22, 37.05], [5.58, 7.62, 36.27], [2.64, 5.22, 34.56], [1.17, 7.61, 33.75], [1.15, 5.31, 32.12], [5.57, 7.63, 31.12], [2.46, 5.22, 29.52], [1.19, 7.85, 28.22], [2.64, 0.43, 39.38], [1.17, 2.83, 38.63], [1.17, 0.43, 37.05], [5.58, 2.83, 36.27], [2.64, 0.43, 34.56], [1.17, 2.82, 33.75], [1.23, 0.4, 32.03], [5.72, 2.81, 31.29], [2.86, 0.27, 29.29], [1.2, 2.78, 28.61], [2.64, 10.01, 39.38], [1.17, 12.4, 38.63], [1.17, 10.01, 37.05], [5.58, 12.41, 36.27], [2.64, 10.01, 34.56], [1.17, 12.4, 33.75], [1.15, 9.99, 32.12], [5.6, 12.38, 31.27], [2.59, 9.88, 29.61], [1.16, 12.27, 28.71], [5.58, 5.22, 39.38], [4.11, 7.61, 38.63], [4.11, 5.22, 37.05], [2.64, 7.62, 36.27], [5.58, 5.22, 34.56], [4.12, 7.61, 33.75], [4.11, 5.21, 32.06], [2.66, 7.66, 31.21], [5.53, 5.17, 29.82], [4.07, 7.59, 28.27], [5.58, 0.43, 39.38], [4.11, 2.83, 38.63], [4.11, 0.43, 37.05], [2.64, 2.83, 36.27], [5.58, 0.43, 34.56], [4.12, 2.82, 33.75], [4.14, 0.45, 31.96], [2.59, 2.91, 31.28], [5.72, 0.34, 29.58], [4.17, 2.8, 29.12], [5.58, 10.01, 39.38], [4.11, 12.4, 38.63], [4.11, 10.01, 37.05], [2.64, 12.41, 36.27], [5.58, 10.01, 34.56], [4.12, 12.4, 33.75], [4.1, 10.02, 32.11], [2.59, 12.4, 31.22], [5.51, 9.94, 29.75], [4.01, 12.04, 28.92]], "largest_force_eV_per_A": 0.042}, "notes_on_the_results": {"warnings": ["PbZrO₃'s bare levels, and so the dipole, are those of its partly filled plane, and may be far from a real surface's. So may the line-up, where the crystals hardly bond.", "The joined cell has rearranged, moving an atom of Pb in PbZrO₃ by 2.2 Å, and another search could end elsewhere.", "The crystals have begun to react or mix, and the values include that. These atoms have lost at least half of their shortest bonds to their own crystal, and are bonded to the other: 3 O of PbZrO₃ (from Zr to Ti) and 1 Pb of PbZrO₃ (from O to Ti)."]}, "run_times": ["structure search with the learned potential PET-MAD and D3 (180 atoms): 509 s on 16 vCPUs (AMD EPYC).", "r²SCAN+rVV10 potentials and edges of a bulk crystal in our DFT code (40 atoms): 16 s on 16 vCPUs (Intel Xeon).", "HSE06 band edges of a bulk crystal in our DFT code (40 atoms): 50 s on 60 vCPUs (AMD EPYC).", "r²SCAN+rVV10 relaxation of a slab in our DFT code, 3 runs (60 to 180 atoms): 51 to 1,152 s each on 16 vCPUs (AMD EPYC).", "r²SCAN+rVV10 single point of a slab in our DFT code, 3 runs (60 to 180 atoms): 24 to 519 s each on 16 vCPUs (AMD EPYC, Intel Xeon)."]}